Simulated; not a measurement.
{"property": "binding of a point defect to a dislocation", "host": "W", "host_structure": "bcc", "dislocation": "⟨100⟩ edge dislocation", "burgers_vector": "⟨100⟩, 3.15 Å long", "line": "⟨011⟩", "glide_plane": "{011}", "defect": "Pd in place of W", "series": ["Substitutes for W, and its vacancy, at the ⟨100⟩ edge dislocation in W, by defect", "Pd in place of W at the dislocations of W, by dislocation", "Substitutional Pd at the ⟨100⟩ edge dislocation in bcc elements, by host"], "definition": "The defect's energy in the perfect crystal less that at its best place found at the core, each over the same cell without it, so that a positive value means attraction. The defect is defined by the atoms added and removed, and may take any shape.", "cell": "A periodic cell of 588 atoms, 8.9 Å long along the line, has two straight dislocations of opposite sign. Each lies 20 Å from the nearest other, and the cell was strained to cancel its mean normal stresses across the line, which leaves shear stresses of up to 0.7 GPa. One dislocation takes the defect.", "method": "Plane-wave PAW DFT in our DFT code, at 0 K, with no vibrations or spin–orbit coupling. Every run has a cutoff of 330 eV (the middle of its fade, and below the program's default for many elements), with our DFT code's larger frozen core for W, and Gaussian smearing of 0.25 eV. PBEsol relaxed the structures, at its own lattice. The values in r²SCAN and RPBE are single points on those, scaled to each one's own volume. Each supercell's energy follows our DFT code's search for lower electronic states, magnetic ones included. The reference is a perfect supercell of 252 atoms with the same length along the line. Forces are under 0.02 eV/Å, with the atoms over 11 Å across the line from the defect held, on a 1×1×2 k-mesh that is shifted by a quarter step. Half-shifted meshes of 2×2×7 and 3×3×7 in the two cells, run from the same moments with no new search, change PBEsol's binding by -0.03 eV, which is added to each method's value. They also decide between places within 0.08 eV.", "search": "At the core the learned potential PET-MAD made 47 relaxations, from unlike sites and from random leaps. DFT relaxed 4 structures: the lowest of those and some sites picked for their strain or bonding. The perfect crystal was searched likewise, with 1 in DFT.", "known_errors": "This kind of calculation narrowly missed its check against measurements. r²SCAN gave 9 of 13 bindings within a factor of 1.5 (median error 18%), while H in Al, N in Fe, O in Ta and Ag in Al were 36 to 70% too weak. Differences between like cases had 13 of 16 signs right, but a median error of 53%, where 50% was allowed. That covers only the hosts Al, Fe, Ni, Cu, Ag, Ta and W. In a test with embedded-atom potentials, this cell bound a vacancy 3% more strongly in W and 0% more strongly in Fe than a cell over twice as wide. In 5 DFT repeats, a line at least half as long again changed the binding by 0.015 eV (3%) on average. In 11 random cases, a search twice as wide and from another seed changed none by over 0.03 eV (3%). On nine bindings in Al, Cu, Mo and W, eight of them in smaller cells, r²SCAN in VASP differed by 0.012 eV (2%) on average, and by at most 0.035 eV (9%). On 27 in Al, Nb and Ta it differed by 0.029 eV (4%) on average, and most for Fe, whose moments differed too: by 0.12 eV (14%) in Ta, and by 0.23 eV in Nb, where our DFT code found no binding. In 58 tests of r²SCAN, PBEsol and RPBE on small cells, these settings gave forces within 0.5% of those at 600 eV with the default cores.", "binding_energy_eV": {"PBEsol": 1.72, "r²SCAN": 1.78, "RPBE": 1.59}, "agreement": "All find attraction. They span 0.19 eV, or 11% of their mean size.", "by_place": {"about": "PBEsol's binding at each unlike place that it relaxed, on the relaxations' mesh, plus the finer meshes' change of the best place's binding. So the other rows can be 0.1 eV off.", "columns": ["x from the core's middle (Å)", "y", "the clean site's volume (% over the crystal's)", "nearest atoms", "binding (eV)"], "rows": [[0.8, -1.4, -5.7, "11 W at 2.57–3.08 Å", 1.72], [0.8, 1.4, 24.5, "5 W at 2.54–2.78 Å", 1.67], [-0.6, -1.0, 0.9, "9 W at 2.53–2.88 Å", 1.66], [16.0, -0.6, -0.1, "14 W at 2.75–3.15 Å", 0.0, "between the dislocations"]]}, "structures_in_PBEsol": {"about": "Of the main states. Atoms are given in Å from the guest, with z along the line, and at the core y normal to {011}. The crystal's nearest neighbours are 2.73 Å apart. A Löwdin charge depends on its basis, and suits only a comparison of the two places.", "clean_core": {"atoms_unlike_the_crystal's_by_common_neighbour_analysis_in_4.46_ang_of_line": {"other": 10}}, "at_the_core": {"ang_from_the_core's_middle": 1.6, "side": "the extra half-plane's (compressed)", "clean_site's_Voronoi_volume_percent_over_the_crystal's": -5.7, "nearest_atoms": "11 W at 2.57–3.08 Å", "ang_off_its_site": 0.06, "host_atoms_that_moved_over_0.3_bonds": 0, "Lowdin_charge_e": 0.34, "moment_added_to_the_cell_muB": 0.0, "atoms": ["Pd 0.00 0.00 0.00", "W 0.54 2.51 0.00", "W -1.52 -2.11 0.00", "W 1.50 -2.13 0.00", "W 1.33 0.18 -2.27", "W 1.33 0.18 2.27", "W -1.39 0.22 -2.25", "W -1.39 0.22 2.25", "W 2.73 0.30 0.00", "W -2.73 0.37 0.00", "W -0.01 -2.14 -2.21", "W -0.01 -2.14 2.21", "W 2.29 2.55 -2.22", "W 2.29 2.55 2.22"]}, "in_the_perfect_crystal": {"nearest_atoms": "14 W at 2.76–3.12 Å", "ang_off_its_site": 0.0, "host_atoms_that_moved_over_0.3_bonds": 0, "Lowdin_charge_e": 0.34, "moment_added_to_the_cell_muB": 0.0, "atoms": ["Pd 0.00 0.00 0.00", "W 1.60 -2.25 0.01", "W -1.59 2.25 0.00", "W -1.59 0.00 -2.25", "W -1.59 -2.26 0.00", "W 1.60 0.00 -2.26", "W 1.60 2.26 0.01", "W 1.60 0.00 2.26", "W -1.59 0.00 2.26", "W 0.00 -2.20 -2.20", "W 0.00 2.21 -2.20", "W -3.12 0.00 0.01", "W 3.12 0.00 0.00", "W 0.00 -2.20 2.21", "W 0.00 2.21 2.21"]}}, "run_times": ["PBEsol relaxation of the host alone in the dipole's cell, with a search for lower electronic states, in our DFT code (588 atoms): 131 s on one H200.", "a search of a defect's sites and shapes, with the learned potential PET-MAD, 2 runs (252 to 588 atoms): 97 to 228 s each on 16 vCPUs (AMD EPYC).", "PBEsol relaxation of the defect in the dipole's cell, with a search for lower electronic states, in our DFT code, 4 runs (588 atoms): 124 to 131 s each on one H100.", "PBEsol single point of the host alone in the dipole's cell, on a finer mesh, in our DFT code (588 atoms): 66 s on one H200.", "PBEsol single point of the defect in the dipole's cell, on a finer mesh, in our DFT code, 3 runs (588 atoms): 68 to 74 s each on one H100.", "r²SCAN single point of the defect in the dipole's cell, with a search for lower electronic states, in our DFT code (588 atoms): 191 s on one H100.", "r²SCAN single point of the host alone in the dipole's cell, with a search for lower electronic states, in our DFT code (588 atoms): 182 s on one H200.", "RPBE single point of the defect in the dipole's cell, with a search for lower electronic states, in our DFT code (588 atoms): 114 s on one H100.", "RPBE single point of the host alone in the dipole's cell, with a search for lower electronic states, in our DFT code (588 atoms): 100 s on one H200.", "PBEsol relaxation of the host alone in the perfect supercell, with a search for lower electronic states, in our DFT code (252 atoms): 553 s on 16 vCPUs (AMD EPYC).", "PBEsol relaxation of the defect in the perfect supercell, with a search for lower electronic states, in our DFT code (252 atoms): 38 s on one H100.", "PBEsol single point of the host alone in the perfect supercell, on a finer mesh, in our DFT code (252 atoms): 38 s on one H200.", "PBEsol single point of the defect in the perfect supercell, on a finer mesh, in our DFT code (252 atoms): 30 s on one H100.", "r²SCAN single point of the defect in the perfect supercell, with a search for lower electronic states, in our DFT code (252 atoms): 38 s on one H100.", "r²SCAN single point of the host alone in the perfect supercell, with a search for lower electronic states, in our DFT code (252 atoms): 1,137 s on 16 vCPUs (AMD EPYC).", "RPBE single point of the defect in the perfect supercell, with a search for lower electronic states, in our DFT code (252 atoms): 23 s on one H100.", "RPBE single point of the host alone in the perfect supercell, with a search for lower electronic states, in our DFT code (252 atoms): 642 s on 16 vCPUs (AMD EPYC)."]}